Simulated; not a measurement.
{"formula": "CaAl", "space_group": "Pmmn", "property": "orbital make-up of the electronic states", "method": {"name": "r²SCAN, with Löwdin's projections of the states", "program": "our DFT code", "known_error": "In our tests on 61 crystals, our DFT code and VASP agreed within 0.05 eV on a centre and 1 point on a share nine times in ten, but another choice of orbitals often changes a share by 10 to 60% of itself, and typically moves a centre by 0.1 eV, or by 0.3 for an early metal's d and 0.7 for a metal's p."}, "notes": ["Our DFT code projects the states on free atoms' orbitals, made orthogonal by Löwdin's method, and our own script averages over energy, so counts and shares are approximate.", "A shell's centre is the mean energy of the middle 80% of its filled states, over all its element's atoms, and its marks are the means around their 10% and 90% points. Its count includes its share of the bonds, so a formally empty shell has one too.", "Energies are from the Fermi level, and states are counted down to −17 eV. A shell may have gaps between its marks, so its centre is a mean and needn't be a level. Weight in a distant band can pull a mark far out, and the centre too.", "Densities of states are of both spins, and are converged to about 5%, except beside narrow peaks and in dips. Those at the Fermi level are averaged over about 0.1 eV, so beside a steep edge they take in its tail.", "The rest of the states lies in shells that aren't named, such as most elements' outer s, or in no orbital, as between the atoms. Most metals' empty p shells aren't projected on, so their neighbours' counts and shares take in part of that weight.", "The empty d shell of Ca is projected on for the shares, and not for the counts.", "The d shell of Ca is wide enough to take in part of the neighbours' states, so its weight at the Fermi level can be too high."], "caution": "The crystal's structure or ground state is in some doubt; see the notes after the results.", "structure": {"origin_choice": 2, "cell": {"a": 5.643, "b": 9.383, "c": 9.864}, "sites": [["Ca", "2a", 0.25, 0.25, 0.0082], ["Ca", "4e", 0.25, 0.0633, 0.4159], ["Ca", "4e", 0.25, 0.5505, 0.8083], ["Al", "2b", 0.25, 0.75, 0.5487], ["Al", "4e", 0.25, 0.6029, 0.1251], ["Al", "4f", 0.007, 0.25, 0.6859]], "relaxed_in": "r²SCAN", "starting_structure": "a guess, made by putting other elements into another crystal's structure, and relaxing or resizing it with learned potentials"}, "values": {"filled_shells": {"Al 3p": {"electrons_per_atom": 2.9, "centre_eV": -2.2, "lower_mark_eV": -5.6, "upper_mark_eV": -0.6}}, "states_at_the_fermi_level_per_eV_per_atom": 0.46, "mean_states_per_eV_per_atom_in_ranges_from_the_fermi_level": {"−1.5 to 0 eV": 0.52, "−0.3 to 0 eV": 0.42, "0 to 0.3 eV": 0.55, "0 to 1.5 eV": 0.62}, "shares_at_the_fermi_level_percent": {"Ca 3d": 49, "Al 3p": 31, "the rest": 20}, "states_at_the_fermi_level_per_eV_per_atom_of_its_element": {"Ca 3d": 0.44, "Al 3p": 0.29}}, "ground_state": {"method": "r²SCAN", "program": "our DFT code", "energy_above_hull_meV_per_atom": 0, "magnetic_order": "none"}, "notes_on_the_results": {"notes": ["Within 1.5 eV of the Fermi level the density of states, per eV and atom and averaged over about 0.1 eV, is highest (0.92) at +1.10 eV. Within 1.5 eV of the Fermi level it is lowest (0.37) at −0.30 eV.", "The remaining notes are on the crystal's structure and ground state.", "Learned potentials relaxed some other structures of this formula and put them higher, and DFT didn't calculate them, so one may still be lower."]}, "run_times": {"this_property": ["Our DFT code, r²SCAN single point with density of states, 2 runs (20 atoms, 112 k-points, 588-point k-mesh for the density of states): 47 to 53 s each on 16 vCPUs (AMD EPYC).", "Of these, the runs added for the analysis of the shells (methods run: r²SCAN) used 14 vCPU-minutes.", "Of these, the runs added for the analysis of the Fermi level (methods run: r²SCAN) used 13 vCPU-minutes.", "A calculation may also rest on runs that weren't added for it."]}}